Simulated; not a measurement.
{"material": "Pm-3m LuMg(100) on P2₁ HfZrO₄(001) [ferroelectric hafnia (100)]", "family": "metals on semiconductors and insulators", "design": {"substrate": "HfZrO4 P2_1", "film": "LuMg", "fit": 1}, "method": "One abrupt interface between two stoichiometric slabs in vacuum, at 0 K, with the film strained to the substrate. Indices are on the axes of each space group's standard setting. Each crystal was relaxed beforehand in r²SCAN+rVV10 in VASP. The learned potential PET-MAD ranked its faces and endings, and with D3 chose the arrangement, and but for magnetic metals and some other magnets set the film's thinning and inner displacements and each slab's far face, which DFT holds as they are. r²SCAN+rVV10 in our DFT code (PAW, 480 eV, dipole correction) relaxed up to 6 Å on each side of the interface, and the same atoms of each slab alone, for up to three pairs of endings. The values are those of the pair with the highest work of separation less the cost of its two cuts, which is the potential's less what the bare slabs gain in DFT. Band edges are those of the unstrained bulk crystals in HSE06, plus any spin–orbit shift from r²SCAN in VASP, lined up by the atoms' potentials in each slab's middle, and followed to the interface along any field there.", "check_against_measurements": {"summary": "The barriers were compared with published measurements on 249 pairs, whatever face was measured and with a pair's two barriers related by its measured gap, and were 0.45 eV off for electrons and 0.53 for holes (root mean square), with the largest misses on wide gaps. Their differences between two substrates under one metal beat predicting none, though for electrons only narrowly without the gaps of over 5 eV, but those between two metals on one substrate didn't: they were 0.44 eV off against 0.38, though 70% of those measured at 0.2 eV or more had the right sign. The works were compared with those of 62 pairs, mostly from liquid drops on ceramics or glass and then raised by 28% (the median by which the solid metals' calculated surface energies exceed their liquids' measured surface tensions), and were 0.76 J/m² too high on average, most of all on nitrides, SiC and diamond, and their differences were worse than predicting none (1.04 against 0.54 J/m²). The dipole is unchecked. Where two metals' barriers were calculated to differ by 0.65 eV or more, the measured difference was typically a third of that, so a ranking of metals is the calculation's, and may not hold in real contacts. The 25 electron barriers that were calculated at 0.6 eV or less, with 1.5 eV or more for holes, were 0.5 eV too low on average. About a fifth of the library was added after this comparison: most of its magnets, ordered alloys and semimetals, every crystal of over 24 atoms, and those with Pr, Nd or a noble gas. Eleven electron barriers with those metals, seven of them Cr's, were then 0.77 eV off, or 0.43 without Cr on BN, which was 2.2 eV too low. Three more were stopped unfinished.", "properties": {"electron barrier": {"bar": "missed, with an error in a change of substrate of 0.63 eV, against a bar of 0.40 and 1.31 for predicting no change", "least_change_taken_as_resolved": "0.65 eV"}, "hole barrier": {"bar": "missed, with an error in a change of substrate of 0.80 eV, against a bar of 0.40 and 1.71 for predicting no change", "least_change_taken_as_resolved": "0.8 eV"}}, "failed": {"a barrier's change between two metals on one substrate": "an error of 0.44 eV, against a bar of 0.40 and 0.38 for predicting no change", "work of separation": "an error in a change of 1.04 J/m², against a bar of 0.45 and 0.54 for predicting no change"}}, "known_limit": "Against measurements of liquid metals on crystals with a gap, this method's works of separation did worse than predicting no change. They are those of ideal, clean faces, and can be many times the measured ones, above all on diamond, SiC and nitrides. Where our DFT code holds a lanthanide's 4f shell in the core, it uses pslibrary's PAW files with an added f projector. That projector was set by agreement with VASP, so a repeat in VASP isn't wholly independent.", "warnings": ["Under this face, HfZrO₄'s ordered cell has planes with unlike shares of Hf and Zr, where a random alloy's are alike. So its bare levels and the values belong to this ordering and ending, and needn't be the alloy's.", "The 4f electrons of Lu are held in the core, as for a trivalent atom, by pslibrary's PAW files with an added f projector that was set by agreement with VASP.", "HfZrO₄ is a small ordered cell, which stands for a crystal whose mixed atoms are usually disordered. Its gap and band edges may differ from a random one's by a few tenths of an eV.", "Nothing tests how far the two crystals would react in time, or whether this interface could be grown. Other faces, endings or oxygen contents can give very different values."], "caution": "Some of these results are doubtful; see the notes after them.", "substrate": {"formula": "HfZrO4", "space_group": "P2_1", "lattice_lengths_A": [5.039, 5.06, 5.247], "face": "(001)", "cells_in_the_ending": 1, "outer_planes_before_relaxing": "O, O at 0.5 Å, Zr at 1.1 Å, Zr at 1.4 Å (the cut goes through a plane of O₂, and leaves it partly filled, with O)", "on_the_relaxed_bare_face": "each element's outermost atom lies at a depth of 0.0 Å for O, 1.0 Å for Zr and 3.5 Å for Hf", "hse06_gap_eV": 5.72, "r2scan_rvv10_gap_without_spin_orbit_coupling_eV": 4.6, "spin_orbit_coupling_included": true, "bare_ionisation_energy_eV": 8.58, "bare_electron_affinity_eV": 2.86}, "film": {"formula": "LuMg", "space_group": "Pm-3m", "lattice_lengths_A": [3.71, 3.71, 3.71], "face": "(100)", "cells_in_the_ending": 1, "outer_planes_before_relaxing": "Lu, Mg at 1.9 Å", "on_the_relaxed_bare_face": "each element's outermost atom lies at a depth of 0.0 Å for Lu and 1.9 Å for Mg", "note": "The lattice lengths are the unstrained crystal's, and the bare levels the strained film's.", "bare_work_function_eV": 3.22}, "fit": "2 cells of LuMg(100) on 1 of HfZrO₄(001), with [01-1] along [100], in 25.5 Å² and 64 atoms; the film is strained by −3.5% and −3.9% in the plane and +4.6% along its normal", "values": {"electron_barrier_eV": 1.04, "hole_barrier_eV": 4.68, "work_of_separation_J_per_m2": 3.35, "shortest_distance_across_A": 2.15, "interface_dipole_eV": -0.68}, "standard_errors": {"work_of_separation_J_per_m2": 0.04, "electron_barrier_eV": 0.08, "hole_barrier_eV": 0.08}, "definitions": {"electron_barrier_eV": "The substrate's conduction edge less the Fermi level.", "hole_barrier_eV": "The Fermi level less the substrate's valence edge.", "work_of_separation_J_per_m2": "The energy to part the interface into two relaxed slabs, with the film still strained.", "shortest_distance_across_A": "The shortest distance between an atom of the substrate and one of the film.", "interface_dipole_eV": "How far joining raises the film's levels against the substrate's, from where a common vacuum level puts them.", "standard_errors": "Rough allowances for tied endings, a field in a slab, charge in r²SCAN's bands or a semimetal's gap on the k-mesh. They aren't statistical, and leave out the method's own error."}, "search": ["the learned potential PET-MAD, with D3's dispersion, relaxed 32 placings of 4 pairs of endings, and has a work of separation of 3.48 J/m² for this one", "HfZrO₄ ends, before relaxing and in one cell of its face, in O, O at 0.5 Å, Zr at 1.1 Å, Zr at 1.4 Å (the cut goes through a plane of O₂, and leaves it partly filled, with O)", "LuMg ends, before relaxing and in one cell of its face, in Lu, Mg at 1.9 Å", "HfZrO₄'s indices are on its ordered cell's axes, and its (001) is the (100) face of its parent ferroelectric hafnia"], "other_endings": ["in the same DFT with HfZrO₄ ending in O, O at 0.5 Å, Hf at 1.0 Å, Hf at 1.4 Å (the cut goes through a plane of O₂, and leaves it partly filled, with O), which ranks 0.08 J/m² behind: electron barrier 0.87 eV, hole barrier 4.85 eV, dipole −0.68 eV and work of separation 3.28 J/m², with a bare ionisation energy of 8.75 eV for HfZrO₄ and Lu–O nearest across (its joined cell's furthest atom, of O, moved 0.46 Å)", "another pair of endings ties with the first, in this ranking or in the potential's alone, so its values could have come first"], "bonding": "shortest distance across 2.15 Å (Lu–O, the film's atom first); contacts within 1.17 times their covalent radii and 0.7 Å of both atoms' shortest: Lu–O 15.7 per nm² at 2.15–2.28 Å", "structure": {"cell_A": [[5.039, 0.0, 0.0], [0.0, 5.06, 0.0], [0.0, 0.0, 50.4]], "symbols": "O O Hf Hf O O O O Zr Zr O O O O Hf Hf O O O O Zr Zr O O O O Hf Hf O O O O Zr Zr O O O O Hf Hf O O O O Zr Zr O O Mg Lu Mg Lu Mg Lu Mg Lu Mg Lu Mg Lu Mg Lu Mg Lu", "substrate_atoms": 48, "positions_from_the_learned_potential_A": [[0.01, 1.22, 7.47], [2.49, 3.9, 7.66], [1.21, 2.5, 8.4], [3.81, 0.03, 8.58], [2.71, 1.57, 9.27], [0.1, 3.77, 9.51], [0.1, 1.25, 10.05], [2.78, 4.21, 10.39], [3.83, 2.51, 11.01], [1.19, 0.0, 11.3], [2.17, 1.77, 11.89], [4.86, 3.79, 12.32], [4.84, 1.26, 12.63], [2.17, 4.34, 13.11], [1.16, 2.52, 13.63], [3.87, 5.05, 13.96], [2.86, 1.8, 14.49], [0.2, 3.78, 15.01], [0.19, 1.25, 15.18], [2.89, 4.36, 15.72], [3.86, 2.51, 16.25], [1.18, 5.04, 16.58], [2.14, 1.83, 17.12], [4.84, 3.78, 17.66], [4.83, 1.25, 17.83], [2.17, 4.34, 18.35], [1.16, 2.52, 18.88], [3.87, 5.05, 19.21], [2.86, 1.8, 19.73], [0.2, 3.78, 20.26], [0.19, 1.25, 20.43], [2.9, 4.36, 20.97], [3.86, 2.51, 21.5], [1.18, 5.04, 21.83], [2.14, 1.83, 22.36], [4.87, 3.79, 22.91], [4.81, 1.26, 23.1], [2.23, 4.29, 23.64], [1.18, 2.53, 24.09], [3.88, 5.06, 24.46], [2.73, 1.68, 25.18], [0.23, 3.84, 25.46], [0.16, 1.32, 25.65], [2.97, 4.3, 26.4], [3.98, 2.56, 26.8], [1.25, 0.16, 26.91], [2.57, 1.51, 27.96], [0.15, 3.88, 28.06], [3.84, 2.63, 42.93], [3.84, 0.1, 40.93], [3.84, 2.63, 39.0], [3.84, 0.1, 37.1], [3.84, 2.63, 35.16], [3.85, 0.12, 33.27], [3.81, 2.67, 31.38], [3.91, 0.2, 29.25], [1.32, 0.1, 42.93], [1.32, 2.63, 40.93], [1.32, 0.1, 39.0], [1.32, 2.63, 37.1], [1.32, 0.1, 35.16], [1.31, 2.62, 33.28], [1.36, 0.07, 31.37], [1.25, 2.54, 29.36]], "relaxed_positions_A": [[0.01, 1.22, 7.47], [2.49, 3.9, 7.66], [1.21, 2.5, 8.4], [3.81, 0.03, 8.58], [2.71, 1.57, 9.27], [0.1, 3.77, 9.51], [0.1, 1.25, 10.05], [2.78, 4.21, 10.39], [3.83, 2.51, 11.01], [1.19, 0.0, 11.3], [2.17, 1.77, 11.89], [4.86, 3.79, 12.32], [4.84, 1.26, 12.63], [2.17, 4.34, 13.11], [1.16, 2.52, 13.63], [3.87, 5.05, 13.96], [2.86, 1.8, 14.49], [0.2, 3.78, 15.01], [0.19, 1.25, 15.18], [2.89, 4.36, 15.72], [3.86, 2.51, 16.25], [1.18, 5.04, 16.58], [2.14, 1.83, 17.12], [4.84, 3.78, 17.66], [4.83, 1.25, 17.83], [2.17, 4.34, 18.35], [1.16, 2.52, 18.88], [3.87, 5.05, 19.21], [2.86, 1.8, 19.73], [0.2, 3.78, 20.26], [0.19, 1.25, 20.43], [2.9, 4.36, 20.97], [3.86, 2.51, 21.5], [1.18, 5.04, 21.83], [2.14, 1.83, 22.36], [4.86, 3.79, 22.88], [4.82, 1.25, 23.09], [2.2, 4.33, 23.62], [1.17, 2.52, 24.11], [3.87, 5.06, 24.48], [2.8, 1.78, 25.07], [0.23, 3.81, 25.44], [0.2, 1.3, 25.67], [3.0, 4.4, 26.35], [3.93, 2.54, 26.78], [1.2, 0.08, 27.0], [2.5, 1.53, 27.91], [0.01, 3.82, 28.06], [3.79, 2.62, 43.14], [3.79, 0.09, 41.14], [3.79, 2.62, 39.2], [3.79, 0.09, 37.31], [3.79, 2.62, 35.37], [3.79, 0.09, 33.43], [3.76, 2.64, 31.43], [3.78, 0.16, 29.19], [1.27, 0.09, 43.14], [1.27, 2.62, 41.14], [1.27, 0.09, 39.2], [1.27, 2.62, 37.31], [1.27, 0.09, 35.37], [1.26, 2.61, 33.44], [1.29, 0.06, 31.39], [1.21, 2.56, 29.31]], "largest_force_eV_per_A": 0.053}, "notes_on_the_results": {"warnings": ["HfZrO₄'s bare levels, and so the dipole, are those of its partly filled plane, and may be far from a real surface's. So may the line-up, where the crystals hardly bond."]}, "run_times": ["structure search with the learned potential PET-MAD and D3 (64 atoms): 157 s on 16 vCPUs (AMD EPYC).", "r²SCAN+rVV10 potentials and edges of a bulk crystal in our DFT code (12 atoms): 9 s on 16 vCPUs (AMD EPYC).", "HSE06 band edges of a bulk crystal in our DFT code (12 atoms): 15 s on 16 vCPUs (Intel Xeon).", "r²SCAN+rVV10 relaxation of a slab in our DFT code, 3 runs (16 to 64 atoms): 53 to 1,399 s each on 16 vCPUs (AMD EPYC).", "r²SCAN+rVV10 single point of a slab in our DFT code, 3 runs (16 to 64 atoms): 25 to 393 s each on 16 vCPUs (AMD EPYC).", "r²SCAN+rVV10 relaxation of a slab in our DFT code, 2 runs (48 atoms): 63 to 69 s each on 16 vCPUs (AMD EPYC).", "r²SCAN+rVV10 single point of a slab in our DFT code, 2 runs (48 atoms): 50 to 54 s each on 16 vCPUs (AMD EPYC)."]}